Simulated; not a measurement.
{"material": "Fm-3m Ag(111) on P-3m1 Cs₂PtC₂(10-10)", "family": "metals on semiconductors and insulators", "design": {"substrate": "Cs2PtC2", "film": "Ag", "fit": 1}, "method": "One abrupt interface between two stoichiometric slabs in vacuum, at 0 K, with the film strained to the substrate. Indices are on the axes of each space group's standard setting. Each crystal was relaxed beforehand in r²SCAN+rVV10 in VASP. The learned potential PET-MAD ranked its faces and endings, and with D3 chose the arrangement, and but for magnetic metals and some other magnets set the film's thinning and inner displacements and each slab's far face, which DFT holds as they are. r²SCAN+rVV10 in our DFT code (PAW, 480 eV, dipole correction) relaxed up to 6 Å on each side of the interface, and the same atoms of each slab alone, for up to three pairs of endings. The values are those of the pair with the highest work of separation less the cost of its two cuts, which is the potential's less what the bare slabs gain in DFT. Band edges are those of the unstrained bulk crystals in HSE06, plus any spin–orbit shift from r²SCAN in VASP, lined up by the atoms' potentials in each slab's middle, and followed to the interface along any field there.", "check_against_measurements": {"summary": "The barriers were compared with published measurements on 249 pairs, whatever face was measured and with a pair's two barriers related by its measured gap, and were 0.45 eV off for electrons and 0.53 for holes (root mean square), with the largest misses on wide gaps. Their differences between two substrates under one metal beat predicting none, though for electrons only narrowly without the gaps of over 5 eV, but those between two metals on one substrate didn't: they were 0.44 eV off against 0.38, though 70% of those measured at 0.2 eV or more had the right sign. The works were compared with those of 62 pairs, mostly from liquid drops on ceramics or glass and then raised by 28% (the median by which the solid metals' calculated surface energies exceed their liquids' measured surface tensions), and were 0.76 J/m² too high on average, most of all on nitrides, SiC and diamond, and their differences were worse than predicting none (1.04 against 0.54 J/m²). The dipole is unchecked. Where two metals' barriers were calculated to differ by 0.65 eV or more, the measured difference was typically a third of that, so a ranking of metals is the calculation's, and may not hold in real contacts. The 25 electron barriers that were calculated at 0.6 eV or less, with 1.5 eV or more for holes, were 0.5 eV too low on average. About a fifth of the library was added after this comparison: most of its magnets, ordered alloys and semimetals, every crystal of over 24 atoms, and those with Pr, Nd or a noble gas. Eleven electron barriers with those metals, seven of them Cr's, were then 0.77 eV off, or 0.43 without Cr on BN, which was 2.2 eV too low. Three more were stopped unfinished.", "properties": {"electron barrier": {"bar": "missed, with an error in a change of substrate of 0.63 eV, against a bar of 0.40 and 1.31 for predicting no change", "least_change_taken_as_resolved": "0.65 eV"}, "hole barrier": {"bar": "missed, with an error in a change of substrate of 0.80 eV, against a bar of 0.40 and 1.71 for predicting no change", "least_change_taken_as_resolved": "0.8 eV"}}, "failed": {"a barrier's change between two metals on one substrate": "an error of 0.44 eV, against a bar of 0.40 and 0.38 for predicting no change", "work of separation": "an error in a change of 1.04 J/m², against a bar of 0.45 and 0.54 for predicting no change"}}, "warnings": ["Nothing tests how far the two crystals would react in time, or whether this interface could be grown. Other faces, endings or oxygen contents can give very different values."], "caution": "Some of these results are doubtful; see the notes after them.", "substrate": {"formula": "Cs2PtC2", "space_group": "P-3m1", "lattice_lengths_A": [5.638, 5.638, 5.199], "face": "(10-10)", "cells_in_the_ending": 1, "outer_planes_before_relaxing": "Cs, PtC₂ at 1.6 Å", "on_the_relaxed_bare_face": "each element's outermost atom lies at a depth of 0.0 Å for Cs, 1.5 Å for C and 1.5 Å for Pt", "hse06_gap_eV": 1.51, "r2scan_rvv10_gap_without_spin_orbit_coupling_eV": 1.31, "spin_orbit_coupling_included": true, "bare_ionisation_energy_eV": 1.83, "bare_electron_affinity_eV": 0.31}, "film": {"formula": "Ag", "space_group": "Fm-3m", "lattice_lengths_A": [4.083, 4.083, 4.083], "face": "(111)", "cells_in_the_ending": 1, "outer_planes_before_relaxing": "Ag, Ag at 2.4 Å", "note": "The lattice lengths are the unstrained crystal's, and the bare levels the strained film's.", "bare_work_function_eV": 4.53}, "fit": "4 cells of Ag(111) on 1 of Cs₂PtC₂(10-10), with [1-21] along [0001], in 29.3 Å² and 45 atoms; the film is strained by +4.0% and −2.4% in the plane and −0.4% along its normal", "values": {"electron_barrier_eV": 1.47, "hole_barrier_eV": 0.04, "work_of_separation_J_per_m2": 0.42, "shortest_distance_across_A": 3.49, "interface_dipole_eV": 2.74}, "standard_errors": {"electron_barrier_eV": 0.2, "hole_barrier_eV": 0.2, "interface_dipole_eV": 0.2}, "definitions": {"electron_barrier_eV": "The substrate's conduction edge less the Fermi level.", "hole_barrier_eV": "The Fermi level less the substrate's valence edge.", "work_of_separation_J_per_m2": "The energy to part the interface into two relaxed slabs, with the film still strained.", "shortest_distance_across_A": "The shortest distance between an atom of the substrate and one of the film.", "interface_dipole_eV": "How far joining raises the film's levels against the substrate's, from where a common vacuum level puts them.", "standard_errors": "Rough allowances for tied endings, a field in a slab, charge in r²SCAN's bands or a semimetal's gap on the k-mesh. They aren't statistical, and leave out the method's own error."}, "search": ["the learned potential PET-MAD, with D3's dispersion, relaxed 32 placings, and has a work of separation of 0.46 J/m² for this one", "Cs₂PtC₂ ends, before relaxing and in one cell of its face, in Cs, PtC₂ at 1.6 Å"], "other_endings": [], "bonding": "shortest distance across 3.49 Å (Ag–Cs, the film's atom first); contacts within 1.17 times their covalent radii and 0.7 Å of both atoms' shortest: Ag–Cs 3.4 per nm² at 3.49 Å", "structure": {"cell_A": [[5.199, 0.0, 0.0], [0.0, 5.638, 0.0], [0.0, 0.0, 50.4]], "symbols": "Cs Pt C C Cs Cs Pt C C Cs Cs Pt C C Cs Cs Pt C C Cs Cs Pt C C Cs Ag Ag Ag Ag Ag Ag Ag Ag Ag Ag Ag Ag Ag Ag Ag Ag Ag Ag Ag Ag", "substrate_atoms": 25, "positions_from_the_learned_potential_A": [[3.61, 2.84, 7.4], [0.29, 0.01, 8.96], [3.52, 0.01, 8.99], [2.26, 0.01, 8.97], [1.43, 2.82, 10.64], [3.76, 5.64, 12.21], [0.0, 2.82, 13.84], [3.23, 2.82, 13.84], [1.96, 2.82, 13.84], [1.44, 0.0, 15.47], [3.76, 2.82, 17.1], [0.0, 0.0, 18.72], [3.23, 0.0, 18.72], [1.96, 0.0, 18.72], [1.44, 2.82, 20.35], [3.76, 5.64, 21.98], [0.0, 2.82, 23.61], [3.23, 2.82, 23.61], [1.96, 2.82, 23.61], [1.42, 0.0, 25.23], [3.68, 2.83, 26.91], [5.12, 0.01, 28.39], [3.16, 0.01, 28.41], [1.89, 0.01, 28.4], [1.3, 2.82, 30.27], [2.48, 4.26, 43.0], [4.13, 4.26, 40.66], [3.19, 0.03, 38.34], [2.26, 4.27, 36.02], [3.91, 4.26, 33.63], [2.48, 1.44, 43.0], [4.13, 1.44, 40.66], [3.19, 2.85, 38.34], [2.26, 1.44, 36.02], [3.91, 1.44, 33.63], [5.08, 0.03, 43.0], [1.53, 0.03, 40.66], [0.59, 1.44, 38.34], [4.86, 0.03, 35.99], [1.31, 0.03, 33.62], [5.08, 2.85, 43.0], [1.53, 2.85, 40.66], [0.59, 4.26, 38.34], [4.83, 2.85, 36.02], [1.31, 2.85, 33.73]], "relaxed_positions_A": [[3.61, 2.84, 7.4], [0.29, 0.01, 8.96], [3.52, 0.01, 8.99], [2.26, 0.01, 8.97], [1.43, 2.82, 10.64], [3.76, 5.64, 12.21], [0.0, 2.82, 13.84], [3.23, 2.82, 13.84], [1.96, 2.82, 13.84], [1.44, 0.0, 15.47], [3.76, 2.82, 17.1], [0.0, 0.0, 18.72], [3.23, 0.0, 18.72], [1.96, 0.0, 18.72], [1.44, 2.82, 20.35], [3.76, 5.64, 21.98], [0.0, 2.82, 23.61], [3.23, 2.82, 23.61], [1.96, 2.82, 23.61], [1.42, 0.0, 25.24], [3.7, 2.82, 26.88], [5.09, 0.0, 28.48], [3.13, 0.0, 28.5], [1.86, 0.0, 28.48], [1.42, 2.82, 30.23], [2.47, 4.26, 42.97], [4.13, 4.26, 40.63], [3.19, 0.03, 38.31], [2.26, 4.27, 35.99], [3.92, 4.26, 33.64], [2.47, 1.44, 42.97], [4.13, 1.44, 40.63], [3.19, 2.85, 38.31], [2.26, 1.44, 35.99], [3.92, 1.44, 33.64], [5.07, 0.03, 42.97], [1.53, 0.03, 40.63], [0.59, 1.44, 38.31], [4.86, 0.03, 35.98], [1.32, 0.03, 33.64], [5.07, 2.85, 42.97], [1.53, 2.85, 40.63], [0.59, 4.26, 38.31], [4.84, 2.85, 36.0], [1.31, 2.85, 33.72]], "largest_force_eV_per_A": 0.027}, "notes_on_the_results": {"known_limit": "Against measurements of liquid metals on crystals with a gap, this method's works of separation did worse than predicting no change. They are those of ideal, clean faces, and can be many times the measured ones, above all on diamond, SiC and nitrides. ", "warnings": ["The Fermi level has reached r²SCAN's own valence band, whose carriers hold it back, so the barriers are less sure. The edges are read just behind the relaxed atoms."]}, "run_times": ["structure search with the learned potential PET-MAD and D3 (45 atoms): 86 s on 16 vCPUs (AMD EPYC).", "r²SCAN+rVV10 potentials and edges of a bulk crystal in our DFT code (5 atoms): 6 s on 16 vCPUs (AMD EPYC).", "HSE06 band edges of a bulk crystal in our DFT code (5 atoms): 8 s on 16 vCPUs (AMD EPYC).", "r²SCAN+rVV10 relaxation of a slab in our DFT code, 3 runs (20 to 45 atoms): 16 to 226 s each on 16 vCPUs (AMD EPYC).", "r²SCAN+rVV10 single point of a slab in our DFT code, 3 runs (20 to 45 atoms): 15 to 160 s each on 16 vCPUs (AMD EPYC, Intel Xeon)."]}